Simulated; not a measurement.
{"material": "P2₁/m TiS₃(001) on Fm-3m HfO₂(110)", "family": "junctions of semiconductors and insulators", "design": {"substrate": "HfO2 Fm-3m", "film": "TiS3", "fit": 1}, "method": "One abrupt interface between two stoichiometric slabs in vacuum, at 0 K, with the film strained to the substrate. Indices are on the axes of each space group's standard setting. Each crystal was relaxed beforehand in r²SCAN+rVV10 in VASP. The learned potential PET-MAD ranked its faces and endings, and with D3 chose the arrangement, and but for magnetic metals and some other magnets set the film's thinning and inner displacements and each slab's far face, which DFT holds as they are. r²SCAN+rVV10 in our DFT code (PAW, 480 eV, dipole correction) relaxed up to 6 Å on each side of the interface, and the same atoms of each slab alone, for up to three pairs of endings. The values are those of the pair with the highest work of separation less the cost of its two cuts, which is the potential's less what the bare slabs gain in DFT. Band edges are those of the unstrained bulk crystals in HSE06, plus any spin–orbit shift from r²SCAN in VASP, lined up by the atoms' potentials in each slab's middle, and followed to the interface along any field there.", "check_against_measurements": {"summary": "The valence offsets were compared with published measurements on 103 pairs, whatever face was measured, and the conduction offsets on 40, many of them derived from measured gaps. They were 0.91 and 0.93 eV off (root mean square). Half of the valence offsets were within 0.38 eV, but 19 missed by over 1 eV, and the worst by 3.9 eV. Sorted afterwards, those with a face that is said to be made neutral by a partly filled plane, or with a warning of a field, did no better than predicting no change, and those with a gap of over 6 eV were about 1.2 eV off. The work and the dipole are unchecked. About a fifth of the library was added after this comparison: most of its magnets, ordered alloys and semimetals, every crystal of over 24 atoms, and those with Pr, Nd or a noble gas.", "properties": {"valence offset": {"bar": "missed, with a mean error in a change of 0.92 eV, against a bar of 0.35 and 1.76 for predicting no change", "least_change_taken_as_resolved": "0.95 eV"}, "conduction offset": {"bar": "missed, with a mean error in a change of 0.70 eV, against a bar of 0.35 and 1.42 for predicting no change", "least_change_taken_as_resolved": "0.95 eV"}}}, "known_limit": "Our DFT code often warns that a k-mesh, which is shifted off Γ, lacks the crystal's symmetry. For 107 bulk crystals with that warning, the HSE06 gaps were within 0.1 eV of VASP's. Its effect on the slabs is untested.", "warnings": ["Nothing tests how far the two crystals would react in time, or whether this interface could be grown. Other faces, endings or oxygen contents can give very different values."], "caution": "Some of these results are doubtful; see the notes after them.", "substrate": {"formula": "HfO2", "space_group": "Fm-3m", "lattice_lengths_A": [5.038, 5.038, 5.038], "face": "(110)", "cells_in_the_ending": 1, "outer_planes_before_relaxing": "HfO₂, HfO₂ at 1.8 Å", "on_the_relaxed_bare_face": "each element's outermost atom lies at a depth of 0.0 Å for O and 0.3 Å for Hf", "hse06_gap_eV": 5.43, "r2scan_rvv10_gap_without_spin_orbit_coupling_eV": 4.29, "spin_orbit_coupling_included": true, "bare_ionisation_energy_eV": 6.61, "bare_electron_affinity_eV": 1.18}, "film": {"formula": "TiS3", "space_group": "P2_1/m", "lattice_lengths_A": [4.988, 3.403, 8.81], "face": "(001)", "cells_in_the_ending": 1, "outer_planes_before_relaxing": "S₂, Ti at 1.5 Å, S at 2.4 Å", "on_the_relaxed_bare_face": "each element's outermost atom lies at a depth of 0.0 Å for S and 1.5 Å for Ti", "note": "The lattice lengths are the unstrained crystal's, and the bare levels the strained film's.", "hse06_gap_eV": 1.09, "r2scan_rvv10_gap_without_spin_orbit_coupling_eV": 0.49, "spin_orbit_coupling_included": false, "bare_ionisation_energy_eV": 5.98, "bare_electron_affinity_eV": 4.9}, "fit": "1 cell of TiS₃(001) on 1 of HfO₂(110), with [010] along [1-10], in 17.9 Å² and 57 atoms; the film is strained by +4.7% and +1.0% in the plane and −1.6% along its normal", "values": {"valence_offset_eV": 0.02, "conduction_offset_eV": -4.33, "work_of_separation_J_per_m2": 0.66, "shortest_distance_across_A": 2.87, "interface_dipole_eV": -0.61, "alignment": "between types I and II, as the two valence edges are nearly level"}, "standard_errors": {}, "definitions": {"valence_offset_eV": "The film's valence edge less the substrate's.", "conduction_offset_eV": "The film's conduction edge less the substrate's.", "work_of_separation_J_per_m2": "The energy to part the interface into two relaxed slabs, with the film still strained.", "shortest_distance_across_A": "The shortest distance between an atom of the substrate and one of the film.", "interface_dipole_eV": "How far joining raises the film's levels against the substrate's, from where a common vacuum level puts them."}, "search": ["the learned potential PET-MAD, with D3's dispersion, relaxed 32 placings, and has a work of separation of 0.84 J/m² for this one", "HfO₂ ends, before relaxing and in one cell of its face, in HfO₂, HfO₂ at 1.8 Å", "TiS₃ ends, before relaxing and in one cell of its face, in S₂, Ti at 1.5 Å, S at 2.4 Å"], "other_endings": [], "bonding": "shortest distance across 2.87 Å (S–Hf, the film's atom first); contacts within 1.17 times their covalent radii and 0.7 Å of both atoms' shortest: S–Hf 5.6 per nm² at 2.87 Å", "structure": {"cell_A": [[3.562, 0.0, 0.0], [0.0, 5.038, 0.0], [0.0, 0.0, 57.6]], "symbols": "Hf O O Hf O O Hf O O Hf O O Hf O O Hf O O Hf O O Hf O O Hf O O Hf O O Hf O O S S Ti S S Ti S S S S Ti S S Ti S S S S Ti S S Ti S S", "substrate_atoms": 33, "positions_from_the_learned_potential_A": [[0.0, 5.03, 7.41], [1.78, 1.21, 7.16], [1.78, 3.82, 7.15], [1.78, 2.52, 8.81], [0.0, 3.76, 8.98], [0.0, 1.26, 8.98], [3.56, 0.0, 10.83], [1.78, 1.26, 10.76], [1.78, 3.78, 10.76], [1.78, 2.52, 12.55], [0.0, 3.78, 12.55], [3.56, 1.26, 12.55], [0.0, 0.0, 14.33], [1.78, 1.26, 14.33], [1.78, 3.78, 14.33], [1.78, 2.52, 16.11], [0.0, 3.78, 16.11], [0.0, 1.26, 16.11], [0.0, 0.0, 17.89], [1.78, 1.26, 17.89], [1.78, 3.78, 17.89], [1.78, 2.52, 19.67], [0.0, 3.78, 19.67], [0.0, 1.26, 19.67], [3.56, 5.0, 21.39], [1.78, 0.98, 21.39], [1.78, 3.5, 21.51], [1.78, 2.73, 23.52], [0.0, 4.07, 23.28], [0.0, 1.57, 23.3], [0.0, 0.24, 24.89], [1.78, 1.38, 25.15], [1.78, 3.99, 25.09], [1.77, 4.71, 50.44], [1.8, 2.68, 50.45], [0.0, 3.69, 48.98], [0.01, 1.17, 48.08], [1.79, 3.69, 47.26], [1.79, 1.17, 46.37], [0.0, 2.19, 44.92], [0.01, 0.16, 44.89], [1.77, 3.56, 41.87], [1.8, 1.53, 41.86], [0.01, 2.55, 40.4], [0.01, 0.02, 39.5], [1.79, 2.54, 38.67], [1.79, 0.02, 37.77], [0.0, 1.04, 36.32], [0.01, 4.05, 36.29], [1.77, 2.41, 33.27], [1.8, 0.38, 33.25], [0.01, 1.4, 31.8], [0.01, 3.92, 30.9], [1.79, 1.4, 30.08], [1.79, 3.91, 29.19], [3.56, 4.91, 27.69], [0.01, 2.88, 27.77]], "relaxed_positions_A": [[0.0, 5.03, 7.41], [1.78, 1.21, 7.16], [1.78, 3.82, 7.15], [1.78, 2.52, 8.81], [0.0, 3.76, 8.98], [0.0, 1.26, 8.98], [3.56, 0.0, 10.83], [1.78, 1.26, 10.76], [1.78, 3.78, 10.76], [1.78, 2.52, 12.55], [0.0, 3.78, 12.55], [3.56, 1.26, 12.55], [0.0, 0.0, 14.33], [1.78, 1.26, 14.33], [1.78, 3.78, 14.33], [1.78, 2.52, 16.11], [0.0, 3.78, 16.11], [0.0, 1.26, 16.11], [0.0, 0.0, 17.89], [1.78, 1.26, 17.89], [1.78, 3.78, 17.89], [1.78, 2.52, 19.67], [0.0, 3.78, 19.67], [0.0, 1.26, 19.67], [3.56, 5.0, 21.38], [1.78, 0.99, 21.41], [1.78, 3.51, 21.51], [1.78, 2.75, 23.51], [0.0, 4.08, 23.29], [0.0, 1.59, 23.29], [0.0, 0.27, 24.87], [1.78, 1.4, 25.15], [1.78, 4.02, 25.11], [1.77, 4.69, 50.47], [1.79, 2.66, 50.47], [0.0, 3.68, 49.01], [0.0, 1.15, 48.11], [1.79, 3.67, 47.29], [1.78, 1.15, 46.4], [-0.0, 2.17, 44.94], [0.01, 0.14, 44.91], [1.77, 3.54, 41.9], [1.8, 1.51, 41.88], [0.0, 2.53, 40.42], [0.0, 0.0, 39.53], [1.78, 2.52, 38.69], [1.78, 0.0, 37.79], [-0.0, 1.02, 36.34], [0.01, 4.03, 36.31], [1.77, 2.39, 33.3], [1.8, 0.36, 33.28], [0.0, 1.38, 31.82], [0.0, 3.9, 30.92], [1.78, 1.38, 30.09], [1.78, 3.89, 29.19], [3.56, 4.9, 27.7], [0.01, 2.87, 27.76]], "largest_force_eV_per_A": 0.014}, "notes_on_the_results": {"warnings": ["The slab of HfO₂ carries a field, by which its levels are put 0.22 eV higher at the interface than in its middle. The values are less sure for that.", "In the slab of TiS₃, the elements' potentials have shifted from the bulk's by amounts that differ by 0.26 eV, and their mean places its edges."]}, "run_times": ["structure search with the learned potential PET-MAD and D3 (57 atoms): 167 s on 16 vCPUs (AMD EPYC).", "r²SCAN+rVV10 potentials and edges of a bulk crystal in our DFT code, 2 runs (3 to 8 atoms): 4 to 7 s each on 16 vCPUs (AMD EPYC, Intel Xeon).", "HSE06 band edges of a bulk crystal in our DFT code, 2 runs (3 to 8 atoms): 6 to 8 s each on 16 vCPUs (AMD EPYC, Intel Xeon).", "r²SCAN+rVV10 relaxation of a slab in our DFT code, 3 runs (24 to 57 atoms): 32 to 223 s each on 16 vCPUs (AMD EPYC, Intel Xeon).", "r²SCAN+rVV10 single point of a slab in our DFT code, 3 runs (24 to 57 atoms): 13 to 72 s each on 16 vCPUs (AMD EPYC)."]}